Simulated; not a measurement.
{"property": "nucleation of a metal on a surface: a small cluster, flat against heaped", "metal": "W", "atoms": 5, "substrate": "Ir(111)", "series": ["W clusters on Ir(111), by the number of atoms", "Clusters of 5 atoms on Ir(111), by the metal", "Clusters of 5 W atoms, by the substrate"], "slab": "The slab was cut from the bulk crystal, and its lowest 32 atoms are held. Its cell has 64 atoms.", "method": "Plane-wave PAW DFT, with a dipole correction, a 3×3 k-mesh and 0.15 eV of Gaussian smearing, from which the energies are extrapolated to none. r²SCAN+rVV10 (cutoff 570 eV) chose the structures. RPBE (420 eV) and PBEsol (420 eV) relaxed those again wherever they give a value, with no wider search. Each of these has its own lattice constant. In the DFT code each final energy had a search for lower electronic states with collinear spins, which doesn't try every magnetic order. There is no spin–orbit, zero-point or thermal term, and no vibrations were calculated. The free atom is in each method's lowest state, which needn't be the real atom's.", "search": "The learned potentials PET-MAD-S v1.6.0 and PET-OMat-S v1.0.0 (with D3) relaxed 200 random, grown and altered starts, and any that split or came within 4.3 Å of its periodic image was dropped. r²SCAN+rVV10 at 450 eV on a 2×2 k-mesh shifted off Γ began to relax 12 of their low structures, and went on with 5, of which 3 had the full settings. A potential also chose some of the relaxations' steps, but every structure here ends on DFT's own forces (at most 0.06 eV/Å, or 0.08 in the other relaxed methods).", "definitions": "A cluster is heaped if an atom sits on top of others, or stands over 1.2 Å above one and clearly further from the slab, so an upright one counts. Any other is called flat, and can be tilted, puckered or even three-dimensional. Either may be a saddle. One under which a bond of the slab has parted counts apart, as reacted. Reactions, alloying and defects weren't searched for. But for their difference, the energies are of the lower of flat and heaped, and a positive binding is a gain.", "known_errors": "This method missed our own marks against measurements. In r²SCAN+rVV10, dimers' binding on metals had a median error of 47% (0.09 eV; always guessing the measured median gives 34%), too strong in 6 of 14, with the right sign in 10 of 11 changes over 0.1 eV. Lone atoms' binding, nearly all on metals, had a median error of 26% (0.53 eV; always guessing the measured median gives 15%), too strong in 21 of 26, with the right sign in 48 of 62 changes over 0.1 eV. Whether the flat cluster of six is the lower gave the observed wetting in 50 of 59 pairs, and wrongly said 'wets' in 9 and 'does not wet' in 0, while guessing that metals alone are wetted gets 50. No nitride, silica or passivated face was among these. A search of twice the effort from another seed, on 25 random pairs of this sort, ended over 0.1 eV lower for 8 of 129 structures and as much higher for 1 (by at most 1.2 eV, or 11% of that one's binding against free atoms). It found 6 forms that the first hadn't, and missed 3. With a denser mesh (and a metal one layer thicker) or a wider sheet, the binding per atom of 12 clusters of four against free atoms moved by at most 0.09 eV (2%). Heaped less flat moved by at most 0.11 eV (10% of its mean size), but for one case whose new search missed the lowest heap, by 2.0 eV.", "energies_eV": {"heaped less flat, for the whole cluster (positive if flat is lower)": {"r²SCAN+rVV10": 1.23, "RPBE": 0.88, "PBEsol": 1.22}, "binding per atom, against lone adatoms": {"r²SCAN+rVV10": 0.34, "RPBE": 0.28, "PBEsol": 0.4}, "binding of the last atom, against a lone adatom": {"r²SCAN+rVV10": 0.76, "RPBE": 0.64, "PBEsol": 0.8}, "energy per atom over the bulk metal": {"r²SCAN+rVV10": 1.35, "RPBE": 1.25, "PBEsol": 1.32}, "binding per atom, against free atoms": {"r²SCAN+rVV10": 7.0, "RPBE": 6.41, "PBEsol": 7.82}, "binding against two clusters, of 3 and 2 atoms": {"r²SCAN+rVV10": 1.19, "RPBE": 1.07, "PBEsol": 1.38}}, "agreement_on_the_sign": {"heaped less flat, for the whole cluster (positive if flat is lower)": "all 3 methods agree", "binding per atom, against lone adatoms": "all 3 methods agree"}, "structures_in_r²SCAN+rVV10": {"surface_cell_ang": [[10.84, 0.0], [5.42, 9.39]], "flat": {"shape": "planar", "raised_atoms": 0, "distances_between_neighbours_ang": [2.51, 2.52, 2.61, 2.61, 2.64, 2.64, 2.66], "each_atom's_nearest_in_the_slab_ang": ["Ir 2.58, Ir 2.60, Ir 2.65", "Ir 2.49, Ir 2.51, Ir 2.66", "Ir 2.49, Ir 2.51, Ir 2.66", "Ir 2.58, Ir 2.60, Ir 2.65", "Ir 2.59, Ir 2.59, Ir 2.61"], "heights_over_the_clean_slab's_highest_atom_but_H_ang": [2.14, 2.08, 2.08, 2.14, 2.14], "largest_move_of_a_slab_atom_but_H_ang": 0.14, "bader_charge_e": 2.52, "atoms'_Hirshfeld_moments_muB": [0.3, 0.0, 0.0, 0.3, 0.0], "moment_of_the_cell_muB": 0.5, "work_function_eV": 4.18, "binding_within_the_cluster_lifted_off_and_frozen_eV": 14.27, "binding_of_that_frozen_cluster_to_the_slab_eV": 20.75, "distance_to_its_periodic_image_ang": 5.6, "atoms_from_its_middle_ang": ["W 0.48 1.81 0.02", "W 0.57 -2.68 -0.03", "W -2.03 1.83 -0.03", "W 1.81 -0.49 0.02", "W -0.83 -0.48 0.02"], "nearest_slab_atoms_ang": ["Ir 1.92 -2.07 -2.04", "Ir -0.83 2.70 -2.04", "Ir -2.26 0.28 -1.99", "Ir -0.89 -2.10 -1.99", "Ir 0.52 0.30 -2.07", "Ir 3.28 0.31 -2.03", "Ir 1.91 2.68 -2.03", "Ir -3.60 2.67 -2.02", "Ir 0.51 -4.45 -2.02"]}, "heaped": {"shape": "three-dimensional", "raised_atoms": 1, "distances_between_neighbours_ang": [2.44, 2.44, 2.52, 2.54, 2.54, 2.76, 2.89, 2.89], "each_atom's_nearest_in_the_slab_ang": ["Ir 2.52, Ir 2.52, Ir 2.66", "Ir 2.59, Ir 2.61, Ir 2.62", "Ir 3.82", "Ir 2.59, Ir 2.61, Ir 2.62", "Ir 2.44, Ir 2.44, Ir 2.55"], "heights_over_the_clean_slab's_highest_atom_but_H_ang": [2.09, 2.12, 3.91, 2.12, 1.96], "largest_move_of_a_slab_atom_but_H_ang": 0.17, "bader_charge_e": 2.37, "atoms'_Hirshfeld_moments_muB": [0.0, 0.0, 0.0, 0.0, 0.0], "moment_of_the_cell_muB": 0.0, "work_function_eV": 3.84, "binding_within_the_cluster_lifted_off_and_frozen_eV": 15.94, "binding_of_that_frozen_cluster_to_the_slab_eV": 17.85, "distance_to_its_periodic_image_ang": 7.2, "atoms_from_its_middle_ang": ["W 0.00 -2.40 -0.35", "W 1.38 -0.26 -0.32", "W 0.00 0.66 1.47", "W -1.38 -0.26 -0.32", "W 0.00 2.27 -0.48"], "nearest_slab_atoms_ang": ["Ir -1.47 2.93 -2.32", "Ir 1.47 2.93 -2.32", "Ir -1.39 -1.86 -2.38", "Ir 1.39 -1.86 -2.38", "Ir 0.00 0.54 -2.35", "Ir -2.79 0.55 -2.37", "Ir 2.79 0.55 -2.37", "Ir 0.00 -4.20 -2.31"]}}, "lone_adatom": {"binding_against_the_free_atom_eV": {"r²SCAN+rVV10": 6.66, "RPBE": 6.13, "PBEsol": 7.41}, "in_r²SCAN+rVV10": {"each_atom's_nearest_in_the_slab_ang": ["Ir 2.34, Ir 2.34, Ir 2.34"], "heights_over_the_clean_slab's_highest_atom_but_H_ang": [1.74], "largest_move_of_a_slab_atom_but_H_ang": 0.18, "bader_charge_e": 0.86, "atoms'_Hirshfeld_moments_muB": [0.0], "moment_of_the_cell_muB": 0.0, "work_function_eV": 4.56}}, "free_atom's_unpaired_electrons": {"r²SCAN+rVV10": 6.0, "RPBE": 6.0, "PBEsol": 6.0}, "bulk_metal_cohesive_energy_eV": {"r²SCAN+rVV10": 8.35, "RPBE": 7.65, "PBEsol": 9.14}, "clean_slab_in_r²SCAN+rVV10": {"work_function_eV": 5.57}, "other_runs": "Those of the lone adatom, the clean slab and the other references are in this pair's record of two atoms, and each smaller cluster's in its own.", "run_times": ["search for a cluster's structures on the learned potential PET-MAD-S v1.6.0 (69 atoms): 379 s on 8 vCPUs (AMD EPYC).", "search for a cluster's structures on the learned potential PET-OMat-S v1.0.0 (69 atoms): 295 s on 8 vCPUs (Intel Xeon).", "r²SCAN+rVV10 points of a first look at a cluster (first steps chosen on PET-MAD-S v1.6.0, corrected to them), in the DFT code, 9 runs (69 atoms): 467 to 1,186 s each on 8 vCPUs (AMD EPYC 9755, Intel Xeon).", "r²SCAN+rVV10 points of a first look at a cluster (first steps chosen on PET-OMat-S v1.0.0, corrected to them), in the DFT code, 3 runs (69 atoms): 400 to 679 s each on 8 vCPUs (AMD EPYC 9755, Intel Xeon).", "r²SCAN+rVV10 points that relax a cluster (first steps chosen on PET-MAD-S v1.6.0, corrected to them), in the DFT code, 2 runs (69 atoms): 188 to 815 s each on 8 vCPUs (AMD EPYC 9755, Intel Xeon).", "r²SCAN+rVV10 points that relax a cluster, with the search for lower states (first steps chosen on PET-OMat-S v1.0.0, corrected to them), in the DFT code (69 atoms): 1,872 s on 16 vCPUs (Intel Xeon).", "r²SCAN+rVV10 points that relax a cluster, with the search for lower states (first steps chosen on PET-MAD-S v1.6.0, corrected to them), in the DFT code, 2 runs (69 atoms): 1,330 to 2,446 s each on 16 vCPUs (AMD EPYC 9755, Intel Xeon).", "RPBE points that relax a cluster, with the search for lower states (first steps chosen on PET-OMat-S v1.0.0, corrected to them), in the DFT code (69 atoms): 3,481 s on 16 vCPUs (Intel Xeon).", "PBEsol points that relax a cluster, with the search for lower states (first steps chosen on PET-OMat-S v1.0.0, corrected to them), in the DFT code (69 atoms): 1,107 s on 16 vCPUs (Intel Xeon).", "r²SCAN+rVV10 single points of a cluster lifted off its slab, with the search for lower states, in the DFT code, 2 runs (5 atoms): 808 to 1,019 s each on 8 vCPUs (AMD EPYC 9755).", "RPBE points that relax a cluster, with the search for lower states (first steps chosen on PET-MAD-S v1.6.0, corrected to them), in the DFT code (69 atoms): 358 s on 16 vCPUs (Intel Xeon).", "PBEsol points that relax a cluster, with the search for lower states (first steps chosen on PET-MAD-S v1.6.0, corrected to them), in the DFT code (69 atoms): 260 s on 16 vCPUs (AMD EPYC)."]}